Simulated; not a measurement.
{"formula": "Pt3SnSb5", "space_group": "P2/m", "property": "Bader charges", "method": {"name": "r²SCAN, with Bader's analysis of the density", "program": "our DFT code", "known_error": "In our tests on over 100 crystals, our DFT code's and VASP's mean charges of an element differed by 0.01 e in the median, and by about 0.3 e at most, in perchlorates, where our DFT code's match a calculation with all the electrons."}, "notes": ["Sites are numbered by element in the order of the structure's list, and are given only where an element's atoms differ by 0.05 e or more.", "A Bader charge is not an oxidation state: in a salt it's usually smaller, and in an alloy it also counts how the atoms share the space.", "Our own script averages the atoms' charges, and gives any maximum of the density on a bond between two like atoms of a non-metal or metalloid to those atoms.", "Electrons between the atoms, as in an electride, count as an atom's unless the density has a maximum there.", "The values leave out spin–orbit coupling."], "values": {"mean_charges_e": {"Pt": -0.96, "Sn": 0.7, "Sb": 0.44}, "charges_of_unlike_sites_e": {"Pt1": -0.9, "Pt2": -0.92, "Pt3": -0.97, "Pt4": -1.02, "Sb1": 0.46, "Sb2": 0.35, "Sb3": 0.45, "Sb4": 0.48, "Sb5": 0.46}, "mean_basin_volumes_Å3": {"Pt": 23.5, "Sn": 22.1, "Sb": 24.2}}, "structure": {"cell": {"a": 6.569, "b": 4.035, "c": 16.104, "beta": 90.53}, "sites": [["Pt", "1a", 0, 0, 0], ["Pt", "1h", 0.5, 0.5, 0.5], ["Pt", "2m", 0.0033, 0, 0.6653], ["Pt", "2n", 0.5009, 0.5, 0.1648], ["Sn", "2m", 0.3617, 0, 0.2624], ["Sb", "2m", 0.3664, 0, 0.9304], ["Sb", "2m", 0.3716, 0, 0.5967], ["Sb", "2n", 0.1305, 0.5, 0.098], ["Sb", "2n", 0.1318, 0.5, 0.4294], ["Sb", "2n", 0.1352, 0.5, 0.7617]], "relaxed_in": "r²SCAN", "starting_structure": "a guess, made by putting other elements into another crystal's structure, and relaxing or resizing it with learned potentials"}, "ground_state": {"method": "r²SCAN", "program": "our DFT code", "energy_above_hull_meV_per_atom": 0, "magnetic_order": "none"}, "run_times": {"this_property": ["Our DFT code, r²SCAN single point with Bader charges (18 atoms, 216 k-points): 49 s on 16 vCPUs (Intel Xeon)."]}}